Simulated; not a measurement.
{"title": "Y dissolved in NbB₂", "series": ["Guests in NbB₂, on the Nb site", "Y in conducting borides, oxides and phosphides, on a metal's site"], "method": "Plane-wave PAW DFT in our DFT code, in a neutral periodic cell of the ideal crystal, of fixed size, at 0 K, with no zero-point energy or spin–orbit coupling. The learned potential PET-OMat-S 1.0 proposed starting structures, and gives none of the values. r²SCAN relaxed them with quicker settings: a 2×2×2 k-mesh, a smearing of 0.2 eV, coarser grids, larger cores for a host's late metals, and plane waves that fade out around 390 eV. r²SCAN's energies are single points at those structures, on a 6×6×5 mesh (interpolated from a coarser one) with that cutoff at 390 eV and a search for lower electronic and magnetic states, and are extrapolated from a smearing of 0.1 eV to none. PBEsol, RPBE and optB86b-vdW gave single points on the coarse mesh, with spin only where r²SCAN has moments and with those structures stretched to each one's own lattice, and take r²SCAN's correction for the mesh.", "definitions": "A solution energy is that of putting one guest atom in the crystal, and is positive where that costs energy. The guest comes from hexagonal close-packed Y. A removed host atom joins its own pure element (body-centred cubic Nb; α-rhombohedral B), so energies for different sites aren't for one equilibrium. A relaxation volume is by how much the defect would swell the crystal at a fixed shape (which the bulk modulus also assumes), from the cell's pressure. The strain energy is roughly what that swelling would take off the solution energy, and hasn't been taken off.", "known_errors": "These solution energies haven't been checked against measurements. In tests, a final mesh 1.6 times as dense moved 9 solution energies by 0.03 eV on average (0.9% of their size, and 0.06 eV at most). Cells of twice the size moved 15 solution energies by 0.05 eV on average (1.4% of their size, and 0.19 eV at most). VASP in our DFT code's place moved 9 solution energies by 0.01 eV on average (0.3% of their size, and 0.03 eV at most).", "host": {"name": "NbB₂", "structure": "AlB₂ type", "space_group": "P6/mmm (191)", "r²SCAN lattice constants, Å": [3.102, 3.102, 3.324], "r²SCAN bulk modulus, GPa": 297, "supercell": "192 sites, at least 12.41 Å from their images", "formation energy, eV per atom": {"r²SCAN": -0.75, "PBEsol": -0.79, "RPBE": -0.71, "optB86b-vdW": -0.74}, "r²SCAN mean Bader charges, e": {"Nb": 1.42, "B": -0.71}}, "sites": {"on the Nb site": {"solution energy, eV": {"against pure Nb": {"r²SCAN": 0.24, "PBEsol": 0.25, "RPBE": 0.33, "optB86b-vdW": 0.07}}, "agreement": "r²SCAN, PBEsol, RPBE and optB86b-vdW put it from 0.07 to 0.33 eV, a spread of 108% of r²SCAN's value.", "in r²SCAN": {"guest's nearest atoms' distances, Å": {"B": [2.49, 2.49, 2.49, 2.49, 2.49, 2.49, 2.49, 2.49, 2.49, 2.49, 2.49, 2.49], "Nb": [3.12, 3.12, 3.12, 3.12, 3.12, 3.12]}, "guest's Bader charge, e": 1.52, "guest's Bader volume, Å³": 11.1, "guest's moment, μB": 0.0, "relaxation volume, Å³": 6.2, "those distances in the perfect crystal, Å": {"B": [2.44, 2.44, 2.44, 2.44, 2.44, 2.44, 2.44, 2.44, 2.44, 2.44, 2.44, 2.44], "Nb": [3.1, 3.1, 3.1, 3.1, 3.1, 3.1]}, "guest's distance from the site, Å": 0.0, "largest move of a host atom, Å": 0.05, "strain energy of the fixed cell, eV": 0.02, "atoms around the guest (x y z from it, Å)": "B 1.57 0.91 -1.70; B -1.57 -0.91 -1.71; B 1.57 0.91 1.71; B -1.57 0.91 -1.71; B 1.57 -0.91 -1.71; B 1.57 -0.91 1.71; B -1.57 -0.91 1.71; B -1.57 0.91 1.71; B 0.00 1.81 -1.71; B 0.00 -1.81 -1.71; B 0.00 1.81 1.71; B 0.00 -1.81 1.71; Nb 3.12 0.00 0.00; Nb -1.56 -2.70 0.00; Nb -3.12 0.00 0.00; Nb -1.56 2.70 0.00; Nb 1.56 -2.70 0.00; Nb 1.56 2.70 0.00; Nb 0.00 0.00 3.36; Nb 0.00 0.00 -3.36"}}}, "notes_on_the_results": {"doubts": ["In r²SCAN this ideal crystal would gain by forming vacancies at any chemical potentials, so a real one probably differs from it, and nothing is given for an equilibrium."]}, "run_times": ["r²SCAN relaxation of the perfect supercell, in our DFT code (192 atoms): 84 s on 16 vCPUs (AMD EPYC).", "r²SCAN single points at the full cutoff, on the fine mesh with a search for lower electronic states, and on the coarse mesh, in our DFT code (192 atoms): 821 s on 16 vCPUs (AMD EPYC).", "single points in PBEsol, RPBE, optB86b-vdW, in our DFT code (192 atoms): 158 s on 8 vCPUs (AMD EPYC).", "relaxations of a reference crystal or molecule in each functional, in our DFT code, 8 runs (1 to 36 atoms): 5 to 49 s each on 8 vCPUs (AMD EPYC, Intel Xeon).", "a search for single sites' forms with the learned potential PET-OMat-S 1.0, which only proposes structures (192 atoms): 68 s on 4 vCPUs (Intel Xeon).", "r²SCAN relaxations of one site, in our DFT code (192 atoms): 116 s on 8 vCPUs (AMD EPYC 9755).", "r²SCAN single points at the full cutoff, on the fine mesh with a search for lower electronic states, and on the coarse mesh, in our DFT code (192 atoms): 32 s on one H100.", "single points in PBEsol, RPBE, optB86b-vdW, in our DFT code (192 atoms): 12 s on one H100."]}